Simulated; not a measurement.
{"series": "Mg clusters on bare MgO(100)", "what_changes": "the number of atoms", "about": "These values are gathered from the members' own records, and the series may have further members that aren't given here. A pair of members is compared in the methods that have both. The methods disagree on it if two put it in opposite orders, each by more than any stated margin, and it's otherwise too close to tell if one is within that margin. Signs are counted likewise. A percentage is null where the mean size is within the margin. Agreement between methods doesn't show that they're right.", "quantities": [{"quantity": "binding of the last atom, against a lone adatom, in eV", "methods_and_checks": ["Slab DFT in our DFT code, on the lowest flat and heaped clusters that a search with learned potentials and DFT found. Each semilocal method relaxed those, and any hybrid's or VASP's values are single points. A positive binding is a gain. One that breaks or much stretches a bond of the slab counts as reacted, and is used only where no other was found, or where most clusters react. A cluster is heaped if an atom sits on top of others, or stands over 1.2 Å above one and clearly further from the slab, so an upright one counts. Any other is called flat, and can be tilted, puckered or even three-dimensional. Either may be a saddle. This method missed our own marks against measurements. In r²SCAN+rVV10, dimers' binding on metals had a median error of 47% (0.09 eV; always guessing the measured median gives 34%), too strong in 6 of 14, with the right sign in 10 of 11 changes over 0.1 eV. Lone atoms' binding, nearly all on metals, had a median error of 26% (0.53 eV; always guessing the measured median gives 15%), too strong in 21 of 26, with the right sign in 48 of 62 changes over 0.1 eV. Whether the flat cluster of six is the lower gave the observed wetting in 50 of 59 pairs, and wrongly said 'wets' in 9 and 'does not wet' in 0, while guessing that metals alone are wetted gets 50. No nitride, silica or passivated face was among these. The search can miss a form's lowest cluster, and the slab, its mesh or a sheet's cell can be too small. A search of twice the effort from another seed, on 25 random pairs whose surface mostly stays intact, ended over 0.1 eV lower for 8 of 129 structures and as much higher for 1 (by at most 1.2 eV, or 11% of that one's binding against free atoms). It found 6 forms that the first hadn't, and missed 3. With a denser mesh (and a metal one layer thicker) or a wider sheet, the binding per atom of 12 clusters of four against free atoms moved by at most 0.09 eV (2%). Heaped less flat moved by at most 0.11 eV (10% of its mean size), but for one case whose new search missed the lowest heap, by 2.0 eV."], "members": [{"member": "2 atoms", "r²SCAN+rVV10": 0.05, "PBEsol": 0.09, "rev-vdW-DF2": -0.01, "HSE06+D3(BJ)": 0.04}, {"member": "3 atoms", "r²SCAN+rVV10": 0.38, "PBEsol": 0.4, "rev-vdW-DF2": 0.24}, {"member": "4 atoms", "note": "Its own record lists doubts.", "r²SCAN+rVV10": 0.59, "PBEsol": 0.64, "rev-vdW-DF2": 0.44}, {"member": "5 atoms", "note": "Its own record lists doubts.", "r²SCAN+rVV10": 0.36, "PBEsol": 0.37, "rev-vdW-DF2": 0.27}, {"member": "6 atoms", "note": "Its own record lists doubts.", "r²SCAN+rVV10": 0.88, "PBEsol": 0.59, "rev-vdW-DF2": 0.3}], "agreement": {"margin": 0.05, "all methods": {"on_each_member's_sign": {"agree": 4, "disagree": 0, "too_close_to_tell": 1}, "on_each_pair's_order": {"agree": 7, "disagree": 1, "too_close_to_tell": 2}}, "PBEsol against r²SCAN+rVV10": {"on_each_member's_sign": {"agree": 4, "disagree": 0, "too_close_to_tell": 1}, "on_each_pair's_order": {"agree": 8, "disagree": 0, "too_close_to_tell": 2}, "mean_difference": -0.034, "mean_absolute_difference_as_percent_of_the_mean_size": 18.1, "mean_absolute_difference_in_changes_between_members_as_percent_of_their_mean_size": 37.6}, "rev-vdW-DF2 against r²SCAN+rVV10": {"on_each_member's_sign": {"agree": 4, "disagree": 0, "too_close_to_tell": 1}, "on_each_pair's_order": {"agree": 7, "disagree": 1, "too_close_to_tell": 2}, "mean_difference": -0.204, "mean_absolute_difference_as_percent_of_the_mean_size": 45.1, "mean_absolute_difference_in_changes_between_members_as_percent_of_their_mean_size": 58.2}}}, {"quantity": "energy per atom over the bulk metal, in eV", "methods_and_checks": ["Slab DFT in our DFT code, on the lowest flat and heaped clusters that a search with learned potentials and DFT found. Each semilocal method relaxed those, and any hybrid's or VASP's values are single points. A positive binding is a gain. One that breaks or much stretches a bond of the slab counts as reacted, and is used only where no other was found, or where most clusters react. A cluster is heaped if an atom sits on top of others, or stands over 1.2 Å above one and clearly further from the slab, so an upright one counts. Any other is called flat, and can be tilted, puckered or even three-dimensional. Either may be a saddle. This method missed our own marks against measurements. In r²SCAN+rVV10, dimers' binding on metals had a median error of 47% (0.09 eV; always guessing the measured median gives 34%), too strong in 6 of 14, with the right sign in 10 of 11 changes over 0.1 eV. Lone atoms' binding, nearly all on metals, had a median error of 26% (0.53 eV; always guessing the measured median gives 15%), too strong in 21 of 26, with the right sign in 48 of 62 changes over 0.1 eV. Whether the flat cluster of six is the lower gave the observed wetting in 50 of 59 pairs, and wrongly said 'wets' in 9 and 'does not wet' in 0, while guessing that metals alone are wetted gets 50. No nitride, silica or passivated face was among these. The search can miss a form's lowest cluster, and the slab, its mesh or a sheet's cell can be too small. A search of twice the effort from another seed, on 25 random pairs whose surface mostly stays intact, ended over 0.1 eV lower for 8 of 129 structures and as much higher for 1 (by at most 1.2 eV, or 11% of that one's binding against free atoms). It found 6 forms that the first hadn't, and missed 3. With a denser mesh (and a metal one layer thicker) or a wider sheet, the binding per atom of 12 clusters of four against free atoms moved by at most 0.09 eV (2%). Heaped less flat moved by at most 0.11 eV (10% of its mean size), but for one case whose new search missed the lowest heap, by 2.0 eV."], "members": [{"member": "2 atoms", "r²SCAN+rVV10": 1.24, "PBEsol": 1.2, "rev-vdW-DF2": 1.01}, {"member": "3 atoms", "r²SCAN+rVV10": 1.12, "PBEsol": 1.08, "rev-vdW-DF2": 0.93}, {"member": "4 atoms", "note": "Its own record lists doubts.", "r²SCAN+rVV10": 1.01, "PBEsol": 0.96, "rev-vdW-DF2": 0.84}, {"member": "5 atoms", "note": "Its own record lists doubts.", "r²SCAN+rVV10": 0.99, "PBEsol": 0.95, "rev-vdW-DF2": 0.82}, {"member": "6 atoms", "note": "Its own record lists doubts.", "r²SCAN+rVV10": 0.89, "PBEsol": 0.9, "rev-vdW-DF2": 0.8}], "agreement": {"margin": 0.04, "all methods": {"on_each_member's_sign": {"agree": 5, "disagree": 0}, "on_each_pair's_order": {"agree": 7, "disagree": 0, "too_close_to_tell": 3}}, "PBEsol against r²SCAN+rVV10": {"on_each_member's_sign": {"agree": 5, "disagree": 0}, "on_each_pair's_order": {"agree": 9, "disagree": 0, "too_close_to_tell": 1}, "mean_difference": -0.032, "mean_absolute_difference_as_percent_of_the_mean_size": 3.4, "mean_absolute_difference_in_changes_between_members_as_percent_of_their_mean_size": 14.5}, "rev-vdW-DF2 against r²SCAN+rVV10": {"on_each_member's_sign": {"agree": 5, "disagree": 0}, "on_each_pair's_order": {"agree": 7, "disagree": 0, "too_close_to_tell": 3}, "mean_difference": -0.17, "mean_absolute_difference_as_percent_of_the_mean_size": 16.2, "mean_absolute_difference_in_changes_between_members_as_percent_of_their_mean_size": 36.1}}}, {"quantity": "heaped less flat, for the whole cluster (positive if flat is lower), in eV", "methods_and_checks": ["Slab DFT in our DFT code, on the lowest flat and heaped clusters that a search with learned potentials and DFT found. Each semilocal method relaxed those, and any hybrid's or VASP's values are single points. A positive binding is a gain. One that breaks or much stretches a bond of the slab counts as reacted, and is used only where no other was found, or where most clusters react. A cluster is heaped if an atom sits on top of others, or stands over 1.2 Å above one and clearly further from the slab, so an upright one counts. Any other is called flat, and can be tilted, puckered or even three-dimensional. Either may be a saddle. This method missed our own marks against measurements. In r²SCAN+rVV10, dimers' binding on metals had a median error of 47% (0.09 eV; always guessing the measured median gives 34%), too strong in 6 of 14, with the right sign in 10 of 11 changes over 0.1 eV. Lone atoms' binding, nearly all on metals, had a median error of 26% (0.53 eV; always guessing the measured median gives 15%), too strong in 21 of 26, with the right sign in 48 of 62 changes over 0.1 eV. Whether the flat cluster of six is the lower gave the observed wetting in 50 of 59 pairs, and wrongly said 'wets' in 9 and 'does not wet' in 0, while guessing that metals alone are wetted gets 50. No nitride, silica or passivated face was among these. The search can miss a form's lowest cluster, and the slab, its mesh or a sheet's cell can be too small. A search of twice the effort from another seed, on 25 random pairs whose surface mostly stays intact, ended over 0.1 eV lower for 8 of 129 structures and as much higher for 1 (by at most 1.2 eV, or 11% of that one's binding against free atoms). It found 6 forms that the first hadn't, and missed 3. With a denser mesh (and a metal one layer thicker) or a wider sheet, the binding per atom of 12 clusters of four against free atoms moved by at most 0.09 eV (2%). Heaped less flat moved by at most 0.11 eV (10% of its mean size), but for one case whose new search missed the lowest heap, by 2.0 eV."], "members": [{"member": "4 atoms", "note": "Its own record lists doubts.", "r²SCAN+rVV10": -0.12, "PBEsol": -0.34, "rev-vdW-DF2": -0.43, "HSE06+D3(BJ)": -0.07}, {"member": "5 atoms", "note": "Its own record lists doubts.", "r²SCAN+rVV10": 0.02, "PBEsol": -0.24, "rev-vdW-DF2": -0.31}, {"member": "6 atoms", "note": "Its own record lists doubts.", "r²SCAN+rVV10": 0.23, "PBEsol": 0.09, "rev-vdW-DF2": 0.15, "HSE06+D3(BJ)": 0.37}], "agreement": {"margin": 0.05, "all methods": {"on_each_member's_sign": {"agree": 2, "disagree": 0, "too_close_to_tell": 1}, "on_each_pair's_order": {"agree": 3, "disagree": 0}}, "PBEsol against r²SCAN+rVV10": {"on_each_member's_sign": {"agree": 2, "disagree": 0, "too_close_to_tell": 1}, "on_each_pair's_order": {"agree": 3, "disagree": 0}, "mean_difference": -0.207, "mean_absolute_difference_as_percent_of_the_mean_size": 167.6, "mean_absolute_difference_in_changes_between_members_as_percent_of_their_mean_size": 34.3}, "rev-vdW-DF2 against r²SCAN+rVV10": {"on_each_member's_sign": {"agree": 2, "disagree": 0, "too_close_to_tell": 1}, "on_each_pair's_order": {"agree": 3, "disagree": 0}, "mean_difference": -0.24, "mean_absolute_difference_as_percent_of_the_mean_size": 194.6, "mean_absolute_difference_in_changes_between_members_as_percent_of_their_mean_size": 71.4}, "HSE06+D3(BJ) against r²SCAN+rVV10": {"on_each_member's_sign": {"agree": 2, "disagree": 0}, "on_each_pair's_order": {"agree": 1, "disagree": 0}, "mean_difference": 0.095, "mean_absolute_difference_as_percent_of_the_mean_size": 54.3, "mean_absolute_difference_in_changes_between_members_as_percent_of_their_mean_size": 25.7}}}]}